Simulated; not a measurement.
{"formula": "K2ZrAs2S6", "space_group": "P-3", "property": "Bader charges", "method": {"name": "r²SCAN+rVV10, with Bader's analysis of the density", "program": "our DFT code", "known_error": "In our tests on over 100 crystals, our DFT code's and VASP's mean charges of an element differed by 0.01 e in the median, and by about 0.3 e at most, in perchlorates, where our DFT code's match a calculation with all the electrons."}, "notes": ["A Bader charge is not an oxidation state: in a salt it's usually smaller, and in an alloy it also counts how the atoms share the space.", "Our own script averages the atoms' charges, and gives any maximum of the density on a bond between two like atoms of a non-metal or metalloid to those atoms.", "The remaining notes are on the crystal's structure and ground state.", "The gap in r²SCAN+rVV10 is typically 20 to 30% too narrow, by our tests."], "values": {"mean_charges_e": {"K": 0.83, "Zr": 2.22, "As": 0.85, "S": -0.93}, "mean_basin_volumes_Å3": {"K": 21.0, "Zr": 12.7, "As": 19.3, "S": 30.9}}, "structure": {"cell": {"a": 6.74, "c": 7.108}, "sites": [["K", "2d", "1/3", "2/3", 0.413], ["Zr", "1a", 0, 0, 0], ["As", "2d", "1/3", "2/3", 0.9359], ["S", "6g", 0.0955, 0.3388, 0.7787]], "relaxed_in": "r²SCAN+rVV10", "starting_structure": "a guess, made by putting other elements into another crystal's structure, and relaxing or resizing it with learned potentials"}, "ground_state": {"method": "r²SCAN+rVV10", "program": "our DFT code", "energy_above_hull_meV_per_atom": 0, "magnetic_order": "none"}, "run_times": {"this_property": ["Our DFT code, r²SCAN+rVV10 single point with Bader charges (11 atoms, 150 k-points): 36 s on 4 vCPUs (Intel Xeon)."]}}